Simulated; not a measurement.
{"formula": "BaAl2SiS6", "space_group": "P1", "property": "surface energy and band edges", "of": {"face": "(1 -1 0)", "terminations": ["S, with Si at 0.19 Å beneath it as cut", "S, with S at 0.57 Å and Al at 0.77 Å beneath it as cut"]}, "method": {"name": "r²SCAN on a slab", "program": "dft"}, "notes": ["The cut breaks 8.1 Ba–S (3.46 to 3.54 Å), 2.0 Al–S (2.29 Å) and 2.0 Si–S (2.14 Å) bonds per nm², for the two new faces together.", "The slab's two sides differ, so its energy and stress are their means, and any pair of numbers is in the order of the terminations.", "The slab is bare and stoichiometric. A learned potential (PET-OMat) chose its cut.", "The remaining notes are on the crystal's structure and ground state.", "The gap in r²SCAN is typically 20 to 30% too narrow, by our tests."], "caution": "Some of these results are doubtful; see the notes after them.", "values": {"mean_surface_energy_J_per_m2": null, "ionisation_energy_eV": null, "electron_affinity_eV": null}, "structure": {"cell": {"a": 6.157, "b": 6.241, "c": 6.398, "alpha": 99.28, "beta": 103.82, "gamma": 98.17}, "sites": [["Ba", "1a", 0, 0, 0], ["Al", "1a", 0.5247, 0.3865, 0.8238], ["Al", "1a", 0.7869, 0.5255, 0.4163], ["Si", "1a", 0.3699, 0.8133, 0.556], ["S", "1a", 0.1092, 0.5936, 0.2998], ["S", "1a", 0.2458, 0.1172, 0.5817], ["S", "1a", 0.4219, 0.7231, 0.8681], ["S", "1a", 0.5653, 0.2629, 0.1372], ["S", "1a", 0.6788, 0.858, 0.4637], ["S", "1a", 0.8582, 0.4332, 0.7454]], "relaxed_in": "r²SCAN", "starting_structure": "a guess, made by putting other elements into another crystal's structure, and relaxing or resizing it with learned potentials", "slab": {"atoms": 50, "thickness_A": 23.4, "surface_cell": {"a": 6.4, "b": 8.12, "gamma": 72.2}}}, "ground_state": {"method": "r²SCAN", "program": "dft", "energy_above_hull_meV_per_atom": 0, "magnetic_order": "none"}, "notes_on_the_results": {"notes": ["Those differ slightly, which adds to the error of any difference between the runs, and can by itself fail a check.", "As cut, the slab has an electric field inside, from a polar cut or from charge that passes between its sides, and it wasn't relaxed. Another termination of this face needn't have one. Such a field tilts a slab's levels, and makes its energy depend on its thickness. So its figures are unreliable, and none is given as a value."], "on_the_method": {"known_error": "None applies, since it gives no value."}}, "run_times": {"this_property": ["The learned potential PET-OMat, first guess at the structure, which DFT may not use (10 atoms): 10 s on 4 vCPUs (AMD EPYC).", "The learned potential PET-OMat, screening and relaxations of candidate slabs, 6 runs (at most 128 atoms): from 73 s (1 face) to 7.0 min (20 faces) on 16 vCPUs (AMD EPYC), summing to 16 min.", "r²SCAN single point, 14 runs: from 23 s (50 atoms, 12 k-points, cell with vacuum) to 2.2 min (60 atoms, 45 k-points, cell with vacuum) on 16 vCPUs, summing to 12 min.", "r²SCAN single point, 6 runs (10 atoms): from 9 s (4×4×4 k-mesh) to 12 s (84 k-points) on 4 vCPUs (AMD EPYC), summing to 61 s.", "r²SCAN single point, 2 runs (40 atoms, cell with vacuum): 82 s (16 k-points) and 3.6 min (81 k-points) on 16 vCPUs (AMD EPYC).", "r²SCAN single point with band energies, 2 runs (10 atoms, bands at 1 k-point): 6 s (3×3×3 k-mesh) and 7 s (36 k-points) on 4 vCPUs (AMD EPYC).", "HSE06 single point with band energies (10 atoms, 3×3×3 k-mesh, bands at 4 k-points): 13 s on 16 vCPUs (AMD EPYC).", "Together these used 9.0 vCPU-hours.", "These runs were for 6 cuts of its faces together."]}}